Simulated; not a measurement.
{"material": "Pnma PbBr₂(001) on R-3m RbLaO₂(10-14)", "family": "junctions of semiconductors and insulators", "design": {"substrate": "RbLaO2", "film": "PbBr2", "fit": 1}, "method": "One abrupt interface between two stoichiometric slabs in vacuum, at 0 K, with the film strained to the substrate. Indices are on the axes of each space group's standard setting. Each crystal was relaxed beforehand in r²SCAN+rVV10 in VASP. The learned potential PET-MAD ranked its faces and endings, and with D3 chose the arrangement, and but for magnetic metals and some other magnets set the film's thinning and inner displacements and each slab's far face, which DFT holds as they are. r²SCAN+rVV10 in our DFT code (PAW, 480 eV, dipole correction) relaxed up to 6 Å on each side of the interface, and the same atoms of each slab alone, for up to three pairs of endings. The values are those of the pair with the highest work of separation less the cost of its two cuts, which is the potential's less what the bare slabs gain in DFT. Band edges are those of the unstrained bulk crystals in HSE06, plus any spin–orbit shift, lined up by the atoms' potentials in each slab's middle, and followed to the interface along any field there. The spin–orbit shifts of PbBr₂ are HSE06's own, on that build. They're how far the whole zone's edges move, against the mean potential, when the coupling is turned on. The spin–orbit shifts of RbLaO₂ are from r²SCAN in VASP.", "check_against_measurements": {"summary": "The valence offsets were compared with published measurements on 103 pairs, whatever face was measured, and the conduction offsets on 40, many of them derived from measured gaps. They were 0.91 and 0.93 eV off (root mean square). Half of the valence offsets were within 0.38 eV, but 19 missed by over 1 eV, and the worst by 3.9 eV. Sorted afterwards, those with a face that is said to be made neutral by a partly filled plane, or with a warning of a field, did no better than predicting no change, and those with a gap of over 6 eV were about 1.2 eV off. The work and the dipole are unchecked. About a fifth of the library was added after this comparison: most of its magnets, ordered alloys and semimetals, every crystal of over 24 atoms, and those with Pr, Nd or a noble gas.", "properties": {"valence offset": {"bar": "missed, with a mean error in a change of 0.92 eV, against a bar of 0.35 and 1.76 for predicting no change", "least_change_taken_as_resolved": "0.95 eV"}, "conduction offset": {"bar": "missed, with a mean error in a change of 0.70 eV, against a bar of 0.35 and 1.42 for predicting no change", "least_change_taken_as_resolved": "0.95 eV"}}}, "known_limit": "Our DFT code often warns that a k-mesh, which is shifted off Γ, lacks the crystal's symmetry. For 107 bulk crystals with that warning, the HSE06 gaps were within 0.1 eV of VASP's. Its effect on the slabs is untested.", "warnings": ["Nothing tests how far the two crystals would react in time, or whether this interface could be grown. Other faces, endings or oxygen contents can give very different values."], "caution": "Some of these results are doubtful; see the notes after them.", "substrate": {"formula": "RbLaO2", "space_group": "R-3m", "lattice_lengths_A": [3.722, 3.722, 19.47], "face": "(10-14)", "cells_in_the_ending": 1, "outer_planes_before_relaxing": "RbLaO, O at 0.5 Å, RbLaO at 2.8 Å", "on_the_relaxed_bare_face": "each element's outermost atom lies at a depth of 0.0 Å for Rb, 0.1 Å for O and 0.3 Å for La", "hse06_gap_eV": 4.75, "r2scan_rvv10_gap_without_spin_orbit_coupling_eV": 3.78, "spin_orbit_coupling_included": true, "bare_ionisation_energy_eV": 4.5, "bare_electron_affinity_eV": -0.24}, "film": {"formula": "PbBr2", "space_group": "Pnma", "lattice_lengths_A": [8.011, 4.732, 9.574], "face": "(001)", "cells_in_the_ending": 1, "outer_planes_before_relaxing": "Br, PbBr at 0.7 Å, PbBr at 2.4 Å", "on_the_relaxed_bare_face": "each element's outermost atom lies at a depth of 0.0 Å for Br and 1.0 Å for Pb", "note": "The lattice lengths are the unstrained crystal's, and the bare levels the strained film's.", "hse06_gap_eV": 3.39, "r2scan_rvv10_gap_without_spin_orbit_coupling_eV": 3.55, "spin_orbit_coupling_included": true, "bare_ionisation_energy_eV": 6.99, "bare_electron_affinity_eV": 3.6}, "fit": "3 cells of PbBr₂(001) on 4 of RbLaO₂(10-14), with [100] along [20-2-1], in 115.9 Å² and 184 atoms; the film is strained by +4.9% and −2.8% in the plane and −1.2% along its normal", "values": {"valence_offset_eV": -0.54, "conduction_offset_eV": -1.89, "work_of_separation_J_per_m2": 0.63, "shortest_distance_across_A": 2.22, "interface_dipole_eV": 1.95, "alignment": "staggered (type II), with the lower conduction edge in PbBr₂ and the higher valence edge in RbLaO₂"}, "standard_errors": {}, "definitions": {"valence_offset_eV": "The film's valence edge less the substrate's.", "conduction_offset_eV": "The film's conduction edge less the substrate's.", "work_of_separation_J_per_m2": "The energy to part the interface into two relaxed slabs, with the film still strained.", "shortest_distance_across_A": "The shortest distance between an atom of the substrate and one of the film.", "interface_dipole_eV": "How far joining raises the film's levels against the substrate's, from where a common vacuum level puts them."}, "search": ["the learned potential PET-MAD, with D3's dispersion, relaxed 32 placings, and has a work of separation of 0.66 J/m² for this one", "RbLaO₂ ends, before relaxing and in one cell of its face, in RbLaO, O at 0.5 Å, RbLaO at 2.8 Å", "PbBr₂ ends, before relaxing and in one cell of its face, in Br, PbBr at 0.7 Å, PbBr at 2.4 Å"], "other_endings": [], "bonding": "shortest distance across 2.22 Å (Pb–O, the film's atom first); contacts within 1.17 times their covalent radii and 0.7 Å of both atoms' shortest: Pb–O 1.7 per nm² at 2.22 Å, Br–La 3.5 per nm² at 3.09–3.81 Å, Br–Rb 5.2 per nm² at 3.30–3.58 Å", "structure": {"cell_A": [[0.0, 7.784, 0.0], [-14.889, 0.0, 0.0], [0.0, 0.0, 50.4]], "symbols": "O Rb La O O Rb La O O Rb La O O Rb La O O Rb La O O Rb La O O Rb La O O Rb La O O Rb La O O Rb La O O Rb La O O Rb La O O Rb La O O Rb La O O Rb La O O Rb La O O Rb La O O Rb La O O Rb La O O Rb La O O Rb La O O Rb La O O Rb La O O Rb La O O Rb La O O Rb La O O Rb La O O Rb La O Br Pb Br Br Pb Br Br Pb Br Br Pb Br Br Pb Br Br Pb Br Br Pb Br Br Pb Br Br Pb Br Br Pb Br Br Pb Br Br Pb Br Br Pb Br Br Pb Br Br Pb Br Br Pb Br Br Pb Br Br Pb Br Br Pb Br Br Pb Br Br Pb Br Br Pb Br Br Pb Br Br Pb Br", "substrate_atoms": 112, "positions_from_the_learned_potential_A": [[-9.31, 7.28, 7.07], [-7.44, 4.9, 6.87], [-7.45, 0.94, 7.18], [-9.31, 2.61, 7.37], [-7.44, 1.22, 9.51], [-9.3, 6.66, 9.8], [-9.31, 2.84, 9.73], [-11.17, 4.4, 10.01], [-9.31, 2.97, 12.22], [-7.44, 0.66, 12.46], [-7.44, 4.56, 12.46], [-9.31, 6.14, 12.7], [-7.44, 4.75, 14.91], [-9.31, 2.44, 15.15], [-9.31, 6.34, 15.15], [-11.17, 0.14, 15.39], [-9.31, 6.53, 17.6], [-7.44, 4.22, 17.84], [-7.44, 0.33, 17.84], [-9.31, 1.92, 18.08], [-7.44, 0.5, 20.24], [-9.27, 6.01, 20.54], [-9.3, 2.07, 20.52], [-11.2, 3.69, 20.82], [-9.29, 2.24, 22.83], [-10.98, 0.01, 23.64], [-11.06, 3.79, 23.19], [-9.3, 5.31, 23.18], [-5.58, 7.28, 7.07], [-3.72, 4.9, 6.87], [-3.72, 0.94, 7.18], [-5.58, 2.61, 7.37], [-3.72, 1.22, 9.51], [-5.58, 6.66, 9.8], [-5.59, 2.84, 9.73], [-7.44, 4.4, 10.01], [-5.58, 2.97, 12.22], [-3.72, 0.66, 12.46], [-3.72, 4.56, 12.46], [-5.58, 6.14, 12.7], [-3.72, 4.75, 14.91], [-5.58, 2.44, 15.15], [-5.58, 6.34, 15.15], [-7.44, 0.14, 15.39], [-5.58, 6.53, 17.6], [-3.72, 4.22, 17.84], [-3.72, 0.33, 17.84], [-5.58, 1.92, 18.08], [-3.7, 0.49, 20.26], [-5.6, 6.01, 20.54], [-5.59, 2.07, 20.52], [-7.44, 3.66, 20.8], [-5.59, 2.25, 22.83], [-7.45, 7.74, 23.45], [-7.45, 3.86, 23.19], [-5.59, 5.32, 23.19], [-1.86, 7.28, 7.07], [-14.89, 4.9, 6.87], [-0.0, 0.94, 7.18], [-1.86, 2.61, 7.37], [-14.89, 1.22, 9.51], [-1.86, 6.66, 9.8], [-1.86, 2.84, 9.73], [-3.72, 4.4, 10.01], [-1.86, 2.97, 12.22], [-0.0, 0.66, 12.46], [-0.0, 4.56, 12.46], [-1.86, 6.14, 12.7], [-0.0, 4.75, 14.91], [-1.86, 2.44, 15.15], [-1.86, 6.34, 15.15], [-3.72, 0.14, 15.39], [-1.86, 6.53, 17.6], [0.0, 4.22, 17.84], [-0.0, 0.33, 17.84], [-1.86, 1.92, 18.08], [-14.89, 0.49, 20.25], [-1.87, 6.07, 20.7], [-1.86, 2.06, 20.58], [-3.68, 3.69, 20.82], [-1.84, 2.29, 22.92], [-3.92, 0.03, 23.69], [-3.83, 3.8, 23.19], [-1.91, 5.2, 24.14], [-13.03, 7.28, 7.07], [-11.16, 4.9, 6.87], [-11.17, 0.94, 7.18], [-13.03, 2.61, 7.37], [-11.16, 1.22, 9.51], [-13.02, 6.66, 9.8], [-13.03, 2.84, 9.73], [-14.89, 4.4, 10.01], [-13.03, 2.97, 12.22], [-11.17, 0.66, 12.46], [-11.17, 4.56, 12.46], [-13.03, 6.14, 12.7], [-11.17, 4.75, 14.91], [-13.03, 2.44, 15.15], [-13.03, 6.34, 15.15], [-14.89, 0.14, 15.39], [-13.03, 6.53, 17.6], [-11.17, 4.22, 17.84], [-11.17, 0.33, 17.84], [-13.03, 1.92, 18.08], [-11.18, 0.5, 20.26], [-13.01, 6.08, 20.73], [-13.04, 2.06, 20.58], [-14.89, 3.76, 20.93], [-13.04, 2.29, 22.92], [-0.02, 0.08, 24.26], [-0.0, 3.73, 23.3], [-12.96, 5.2, 24.13], [-9.88, 7.21, 43.53], [-7.4, 1.15, 42.57], [-7.4, 4.37, 42.8], [-9.88, 2.18, 41.15], [-9.89, 5.29, 41.27], [-7.4, 7.23, 40.3], [-7.4, 3.24, 38.72], [-9.88, 1.3, 38.0], [-9.88, 5.9, 37.88], [-7.4, 0.35, 36.43], [-7.4, 4.95, 36.31], [-9.88, 3.0, 35.59], [-9.89, 6.9, 33.99], [-7.41, 1.06, 33.27], [-7.41, 4.24, 33.15], [-9.89, 2.01, 31.7], [-9.89, 5.19, 31.58], [-7.39, 7.12, 30.87], [-7.41, 3.13, 29.3], [-10.07, 1.32, 28.56], [-9.9, 5.95, 28.49], [-7.36, 0.33, 26.75], [-7.41, 5.13, 27.21], [-9.77, 3.13, 26.08], [-14.85, 7.21, 43.53], [-12.36, 1.15, 42.57], [-12.37, 4.37, 42.8], [-14.84, 2.18, 41.15], [-14.86, 5.29, 41.27], [-12.36, 7.23, 40.3], [-12.37, 3.24, 38.72], [-14.85, 1.3, 38.0], [-14.84, 5.9, 37.88], [-12.37, 0.35, 36.43], [-12.36, 4.95, 36.31], [-14.84, 3.0, 35.59], [-14.85, 6.9, 33.99], [-12.37, 1.06, 33.27], [-12.37, 4.24, 33.15], [-14.85, 2.01, 31.7], [-14.85, 5.19, 31.58], [-12.45, 7.14, 30.79], [-12.43, 3.03, 29.15], [-0.04, 1.23, 28.85], [-14.85, 5.94, 28.12], [-12.27, 0.29, 26.61], [-12.55, 5.08, 26.35], [-14.87, 2.87, 26.25], [-4.92, 7.21, 43.53], [-2.44, 1.15, 42.57], [-2.44, 4.37, 42.8], [-4.92, 2.18, 41.15], [-4.93, 5.29, 41.27], [-2.44, 7.23, 40.3], [-2.44, 3.24, 38.72], [-4.92, 1.3, 38.0], [-4.92, 5.9, 37.88], [-2.44, 0.35, 36.43], [-2.44, 4.95, 36.31], [-4.92, 3.0, 35.59], [-4.92, 6.9, 33.99], [-2.44, 1.06, 33.27], [-2.44, 4.24, 33.15], [-4.92, 2.01, 31.7], [-4.93, 5.19, 31.58], [-2.33, 7.15, 30.78], [-2.42, 3.04, 29.17], [-4.87, 1.29, 28.56], [-4.9, 5.92, 28.5], [-2.58, 0.29, 26.64], [-2.29, 5.06, 26.36], [-5.03, 3.14, 26.09]], "relaxed_positions_A": [[-9.31, 7.28, 7.07], [-7.44, 4.9, 6.87], [-7.45, 0.94, 7.18], [-9.31, 2.61, 7.37], [-7.44, 1.22, 9.51], [-9.3, 6.66, 9.8], [-9.31, 2.84, 9.73], [-11.17, 4.4, 10.01], [-9.31, 2.97, 12.22], [-7.44, 0.66, 12.46], [-7.44, 4.56, 12.46], [-9.31, 6.14, 12.7], [-7.44, 4.75, 14.91], [-9.31, 2.44, 15.15], [-9.31, 6.34, 15.15], [-11.17, 0.14, 15.39], [-9.31, 6.53, 17.6], [-7.44, 4.22, 17.84], [-7.44, 0.33, 17.84], [-9.31, 1.92, 18.08], [-7.44, 0.52, 20.27], [-9.29, 6.0, 20.52], [-9.3, 2.07, 20.52], [-11.2, 3.71, 20.85], [-9.31, 2.26, 22.86], [-11.01, 0.01, 23.56], [-11.05, 3.81, 23.19], [-9.31, 5.34, 23.19], [-5.58, 7.28, 7.07], [-3.72, 4.9, 6.87], [-3.72, 0.94, 7.18], [-5.58, 2.61, 7.37], [-3.72, 1.22, 9.51], [-5.58, 6.66, 9.8], [-5.59, 2.84, 9.73], [-7.44, 4.4, 10.01], [-5.58, 2.97, 12.22], [-3.72, 0.66, 12.46], [-3.72, 4.56, 12.46], [-5.58, 6.14, 12.7], [-3.72, 4.75, 14.91], [-5.58, 2.44, 15.15], [-5.58, 6.34, 15.15], [-7.44, 0.14, 15.39], [-5.58, 6.53, 17.6], [-3.72, 4.22, 17.84], [-3.72, 0.33, 17.84], [-5.58, 1.92, 18.08], [-3.7, 0.52, 20.3], [-5.6, 6.0, 20.52], [-5.59, 2.07, 20.52], [-7.44, 3.68, 20.83], [-5.58, 2.27, 22.87], [-7.45, 7.76, 23.43], [-7.44, 3.88, 23.18], [-5.58, 5.34, 23.2], [-1.86, 7.28, 7.07], [-14.89, 4.9, 6.87], [-0.0, 0.94, 7.18], [-1.86, 2.61, 7.37], [-14.89, 1.22, 9.51], [-1.86, 6.66, 9.8], [-1.86, 2.84, 9.73], [-3.72, 4.4, 10.01], [-1.86, 2.97, 12.22], [0.0, 0.66, 12.46], [0.0, 4.56, 12.46], [-1.86, 6.14, 12.7], [0.0, 4.75, 14.91], [-1.86, 2.44, 15.15], [-1.86, 6.34, 15.15], [-3.72, 0.14, 15.39], [-1.86, 6.53, 17.6], [0.0, 4.22, 17.84], [0.0, 0.33, 17.84], [-1.86, 1.92, 18.08], [-14.89, 0.51, 20.27], [-1.87, 6.07, 20.61], [-1.86, 2.07, 20.57], [-3.68, 3.71, 20.85], [-1.82, 2.32, 22.94], [-3.89, 0.03, 23.61], [-3.83, 3.82, 23.19], [-1.91, 5.25, 24.17], [-13.03, 7.28, 7.07], [-11.16, 4.9, 6.87], [-11.17, 0.94, 7.18], [-13.03, 2.61, 7.37], [-11.16, 1.22, 9.51], [-13.02, 6.66, 9.8], [-13.03, 2.84, 9.73], [-14.89, 4.4, 10.01], [-13.03, 2.97, 12.22], [-11.17, 0.66, 12.46], [-11.17, 4.56, 12.46], [-13.03, 6.14, 12.7], [-11.17, 4.75, 14.91], [-13.03, 2.44, 15.15], [-13.03, 6.34, 15.15], [-14.89, 0.14, 15.39], [-13.03, 6.53, 17.6], [-11.17, 4.22, 17.84], [-11.17, 0.33, 17.84], [-13.03, 1.92, 18.08], [-11.19, 0.52, 20.3], [-13.02, 6.07, 20.62], [-13.03, 2.07, 20.57], [-14.89, 3.78, 20.93], [-13.06, 2.32, 22.94], [0.0, 0.12, 24.2], [0.0, 3.77, 23.27], [-12.97, 5.26, 24.16], [-9.89, 7.13, 43.53], [-7.41, 1.07, 42.57], [-7.41, 4.29, 42.79], [-9.89, 2.1, 41.15], [-9.9, 5.21, 41.27], [-7.41, 7.15, 40.3], [-7.41, 3.17, 38.71], [-9.89, 1.22, 38.0], [-9.89, 5.82, 37.88], [-7.41, 0.27, 36.42], [-7.41, 4.88, 36.31], [-9.89, 2.93, 35.58], [-9.89, 6.82, 33.98], [-7.41, 0.99, 33.26], [-7.41, 4.17, 33.15], [-9.89, 1.94, 31.69], [-9.9, 5.11, 31.57], [-7.41, 7.05, 30.92], [-7.42, 3.23, 29.36], [-10.06, 1.36, 28.47], [-9.92, 6.0, 28.52], [-7.39, 0.41, 26.77], [-7.42, 5.17, 27.24], [-9.78, 3.23, 26.12], [-14.85, 7.13, 43.53], [-12.37, 1.07, 42.57], [-12.37, 4.29, 42.79], [-14.85, 2.1, 41.15], [-14.86, 5.21, 41.27], [-12.37, 7.15, 40.3], [-12.37, 3.17, 38.71], [-14.85, 1.22, 38.0], [-14.85, 5.82, 37.88], [-12.37, 0.27, 36.42], [-12.37, 4.88, 36.31], [-14.85, 2.93, 35.58], [-14.86, 6.82, 33.98], [-12.38, 0.99, 33.26], [-12.38, 4.17, 33.15], [-14.86, 1.94, 31.69], [-14.86, 5.11, 31.57], [-12.46, 7.06, 30.85], [-12.44, 3.07, 29.22], [-0.02, 1.3, 28.77], [-14.86, 6.0, 28.17], [-12.25, 0.36, 26.6], [-12.57, 5.11, 26.34], [-14.87, 2.93, 26.25], [-4.93, 7.13, 43.53], [-2.44, 1.07, 42.57], [-2.45, 4.29, 42.79], [-4.92, 2.1, 41.15], [-4.94, 5.21, 41.27], [-2.45, 7.15, 40.3], [-2.45, 3.17, 38.71], [-4.93, 1.22, 38.0], [-4.92, 5.82, 37.88], [-2.45, 0.27, 36.42], [-2.44, 4.88, 36.31], [-4.93, 2.93, 35.58], [-4.93, 6.82, 33.98], [-2.45, 0.99, 33.26], [-2.45, 4.17, 33.15], [-4.93, 1.94, 31.69], [-4.93, 5.11, 31.57], [-2.36, 7.07, 30.84], [-2.4, 3.09, 29.24], [-4.83, 1.35, 28.48], [-4.91, 6.0, 28.53], [-2.58, 0.36, 26.63], [-2.28, 5.1, 26.35], [-5.04, 3.23, 26.13]], "largest_force_eV_per_A": 0.018}, "notes_on_the_results": {"warnings": ["The comparison with measurements had no search of the whole zone, and took every spin–orbit shift from r²SCAN, so it doesn't test how the edges of PbBr₂ are found here."]}, "run_times": ["structure search with the learned potential PET-MAD and D3 (184 atoms): 489 s on 16 vCPUs (AMD EPYC).", "r²SCAN+rVV10 potentials and edges of a bulk crystal in our DFT code, 2 runs (4 to 12 atoms): 5 to 8 s each on 16 vCPUs (AMD EPYC).", "HSE06 band edges of a bulk crystal in our DFT code, 2 runs (4 to 12 atoms): 8 to 11 s each on 16 vCPUs (AMD EPYC).", "r²SCAN+rVV10 relaxation of a slab in our DFT code, 3 runs (72 to 184 atoms): 36 to 539 s each on 16 vCPUs (AMD EPYC, Intel Xeon).", "r²SCAN+rVV10 single point of a slab in our DFT code, 3 runs (72 to 184 atoms): 32 to 276 s each on 16 vCPUs (AMD EPYC).", "HSE06 band edges of RbLaO₂, at listed points and over the zone, in our DFT code (4 atoms): 16 s on 16 vCPUs (Intel Xeon).", "HSE06 band edges of PbBr₂, at listed points and over the zone, in our DFT code (12 atoms): 16 s on 16 vCPUs (AMD EPYC).", "HSE06 band edges of PbBr₂ over the zone, without and with spin–orbit coupling, each started from r²SCAN, in our DFT code (12 atoms): 86 s on 16 vCPUs (Intel Xeon)."]}